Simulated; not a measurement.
{"formula": "CdB12H12", "space_group": "Cc", "property": "relaxed structure and formation energy", "method": {"name": "r²SCAN+rVV10", "program": "dft", "known_error": "On layered crystals in our tests, it missed measured formation enthalpies by 0.08 eV per atom and volumes by 1.9% on average. Its competing phases and elements may have used any of our builds. Put on one zero, their energies agreed within 0.13 meV per atom in nine of ten, but about one magnetic run in fifty ended in another state."}, "notes": ["DFT took every step of the relaxation. No distortion of lower symmetry was looked for, except any that an order of spins or orbitals brings, so the crystal may be unstable against one.", "The hull is built from a list of measured and predicted phases of these elements, in the same method. Most of those were relaxed by a learned potential and then loosely by DFT, which in a few left the potential's cell as it was.", "The formation energy leaves out zero-point energy, which matters with so much hydrogen.", "A label such as B1 counts that element's sites, in the structure's order.", "The formation energy is relative to hcp Cd, α-rhombohedral B and H₂ molecules.", "Our list of phases has no other structure of this formula, so none was compared.", "The gap in r²SCAN+rVV10 is typically 20 to 30% too narrow, by our tests."], "caution": "Some of these results are doubtful; see the notes after them.", "values": {"formation_energy_eV_per_atom": -0.166, "energy_above_hull_meV_per_atom": 0, "cohesive_energy_eV_per_atom": 4.37, "band_gap_eV": 3.78, "gap_is_direct": false, "least_direct_gap_eV": 3.92, "density_g_per_cm3": 1.91, "volume_Å3_per_atom": 8.83, "magnetic_order": "none", "dimensions_of_bonding": 3, "is_polar": true, "nearest_neighbours_Å": {"B–H": 1.18, "Cd–H": 2.02}, "neighbours": {"Cd": "7 H at 2.02 to 2.43 Å", "B1, B2, B3, B4, B5, B6, B7, B8, B9, B10, B11 and B12": "1 H at 1.18 to 1.22 Å and 5 B at 1.76 to 1.80 Å", "H1, H2, H3, H9 and H10": "1 B at 1.20 to 1.22 Å and 1 Cd at 2.14 to 2.39 Å", "H4, H6, H8, H11 and H12": "1 B at 1.18 to 1.19 Å", "H5": "1 B at 1.20 Å and 1 Cd at 2.43 Å", "H7": "1 B at 1.22 Å and 1 Cd at 2.02 Å"}, "shortest_distances_of_other_pairs_Å": {"Cd–B": 2.62}, "lowest_mixture_of_other_formulas": [{"formula": "B14H16", "space_group": "C2/c", "share_of_atoms": 0.9, "formation_energy_eV_per_atom": -0.097, "structure_is_by_analogy": true}, {"formula": "B", "share_of_atoms": 0.06}, {"formula": "Cd", "share_of_atoms": 0.04}], "energy_above_that_mixture_meV_per_atom": -79}, "structure": {"cell": {"a": 6.687, "b": 12.199, "c": 10.856, "beta": 94.26}, "sites": [["Cd", "4a", 0.034, 0.1598, -0.0347], ["B", "4a", 0.0317, 0.1486, 0.6598], ["B", "4a", 0.0745, 0.0378, 0.5606], ["B", "4a", 0.0862, 0.2726, 0.5845], ["B", "4a", 0.165, 0.2353, 0.4377], ["B", "4a", 0.1614, 0.0918, 0.4212], ["B", "4a", 0.2386, 0.1532, 0.5668], ["B", "4a", 0.2583, 0.3338, 0.9451], ["B", "4a", 0.3253, 0.4164, 0.0767], ["B", "4a", 0.3343, 0.2721, 0.0898], ["B", "4a", 0.419, 0.2169, 0.9501], ["B", "4a", 0.4069, 0.451, 0.9279], ["B", "4a", 0.4635, 0.3284, 0.8498], ["H", "4a", 0.0623, 0.1384, 0.7696], ["H", "4a", 0.0888, 0.3331, 0.8982], ["H", "4a", 0.1344, 0.0477, 0.1082], ["H", "4a", 0.1464, 0.3516, 0.6391], ["H", "4a", 0.2194, 0.2251, 0.1514], ["H", "4a", 0.2065, 0.47, 0.1258], ["H", "4a", 0.2745, 0.2892, 0.3762], ["H", "4a", 0.2757, 0.0446, 0.3609], ["H", "4a", 0.3682, 0.1286, 0.9096], ["H", "4a", 0.3346, 0.4734, 0.3693], ["H", "4a", 0.406, 0.1477, 0.6117], ["H", "4a", 0.4393, 0.3199, 0.7412]], "relaxed_in": "r²SCAN+rVV10", "before_relaxation": {"source": "a guess, made by putting other elements into another crystal's structure, and relaxing or resizing it with learned potentials", "space_group": "Cc", "cell": {"a": 6.804, "b": 12.183, "c": 10.705, "beta": 91.44}, "sites": [["Cd", "4a", 0, 0.1697, 0], ["B", "4a", 0.026, 0.1627, 0.6639], ["B", "4a", 0.0763, 0.0453, 0.5715], ["B", "4a", 0.0763, 0.2814, 0.5725], ["B", "4a", 0.1598, 0.2342, 0.426], ["B", "4a", 0.1635, 0.0901, 0.4243], ["B", "4a", 0.229, 0.1628, 0.5637], ["B", "4a", 0.2641, 0.3381, 0.9477], ["B", "4a", 0.3298, 0.4101, 0.0875], ["B", "4a", 0.3325, 0.2658, 0.0854], ["B", "4a", 0.416, 0.2192, 0.9388], ["B", "4a", 0.4174, 0.4548, 0.9403], ["B", "4a", 0.4669, 0.3378, 0.8473], ["H", "4a", 0.0512, 0.1627, 0.7748], ["H", "4a", 0.0986, 0.3358, 0.9059], ["H", "4a", 0.1327, 0.0393, 0.1189], ["H", "4a", 0.1372, 0.3641, 0.6182], ["H", "4a", 0.2112, 0.2153, 0.1429], ["H", "4a", 0.213, 0.4605, 0.1447], ["H", "4a", 0.2794, 0.2847, 0.3669], ["H", "4a", 0.2803, 0.0398, 0.3669], ["H", "4a", 0.3539, 0.1367, 0.8928], ["H", "4a", 0.36, 0.4608, 0.3924], ["H", "4a", 0.3944, 0.1659, 0.6051], ["H", "4a", 0.4419, 0.3378, 0.7367]]}}, "notes_on_the_results": {"notes": ["The crystal's relaxation moved far from the starting structure.", "The crystal's strongest bonds, judged by their lengths, formed layers before its relaxation, and now form a three-dimensional network. A bond that joins them, Cd–H, has shortened from 2.58 to 2.16 Å.", "Started from a learned potential's guess instead, DFT ends with 50 of the 50 atoms over 0.15 Å from the places that are given, by up to 1.33 Å for Cd, in a cell that is strained by up to 6%. That is 22 meV higher for all 50 atoms together.", "No moments survive from a start with parallel spins.", "The band gap is indirect, from Γ to the zone-boundary point k = (0.5, 0.5, −0.5). The least direct gap lies at the zone-boundary point k = (0.5, 0.5, −0.5). Here k is in the reciprocal axes of the conventional cell."]}, "run_times": {"relaxation_and_ground_state": ["The learned potential PET-MAD, first guess at the structure, which DFT may not use (50 atoms): 36 s on 4 vCPUs (AMD EPYC).", "r²SCAN+rVV10 single point, 4 runs (50 atoms): from 24 s (24 k-points, spin-polarised) to 42 s (96 k-points) on 16 vCPUs (Intel Xeon), summing to 2.1 min.", "r²SCAN+rVV10 relaxation, 3 runs (50 atoms): from 21 s (24 k-points, 3 steps) to 32 s (24 k-points, 7 steps) on 16 vCPUs (Intel Xeon), summing to 84 s.", "r²SCAN+rVV10 single point with band energies, 2 runs (50 atoms, 24 k-points): 14 s (bands at 28 k-points) and 42 s (bands at 67 k-points) on 16 vCPUs (Intel Xeon).", "Together these used 73 vCPU-minutes."]}}